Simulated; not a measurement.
{"series": "Adsorption of HfCl4 on rutile SnO₂(110), beyond DFT", "what_changes": "how the surface is ended", "about": "These values are gathered from the members' own records, and the series may have further members that aren't given here. A pair of members is compared in the methods that have both. The methods disagree on it if two put it in opposite orders, each by more than any stated margin, and it's otherwise too close to tell if one is within that margin. Signs are counted likewise. A percentage is null where the mean size is within the margin. Agreement between methods doesn't show that they're right.", "quantities": [{"quantity": "adsorption energy, in eV", "methods_and_checks": ["Plane-wave PAW DFT, with one adsorbate in a periodic slab's cell. A learned potential proposed the poses, r²SCAN+rVV10 relaxed the best, and the other functionals took its lowest structure, which they relaxed again on metals and left as it was elsewhere, so another form may be lower in them. Each value is for the lowest structure found in which the adsorbate stays whole, counted from the clean slab and the free adsorbate, and is negative for binding. A member that reacted in every start, or in effect in its lowest structure, is missing. Reactions weren't searched for and no barrier was calculated, so a member with no remark on a lower product may be only metastable too. Members can also differ in their cell, as each one's coverage shows, and unlike surfaces in their slab's thickness and in how fully they're ended. The methods beyond DFT are single points on r²SCAN+rVV10's structures. The RPA takes the whole slab and PBEsol's orbitals, and rSE adds renormalised single excitations. A CCSD(T)-corrected value is RPA+rSE's on the slab, or failing that r²SCAN+rVV10's, plus CCSD(T)'s difference from it on a capped cluster."], "members": [{"member": "bare rutile SnO₂(110)", "note": "0.8 per nm²; Hf bonded to the surface's O at 2.08 Å, with 2 Hf–Cl bonds much stretched; the search also met a lower product of a reaction, at -4.23 eV in r²SCAN+rVV10; in r²SCAN+rVV10 its class is unchecked against measurements; its own record has a doubt; in RPA+rSE its class is unchecked against measurements", "RPA+rSE": -3.02, "RPA": -2.94, "r²SCAN+rVV10": -3.27, "rev-vdW-DF2": -2.65, "RPBE-D3": -2.39, "HSE06-D3": -3.46, "ωB97M-V": -3.54}, {"member": "hydroxylated rutile SnO₂(110), with 4.7 terminal OH and 4.7 bridging OH per nm²", "note": "0.8 per nm²; Hf bonded to the surface's O at 2.19 Å, hydrogen-bonded; in r²SCAN+rVV10 its class is unchecked against measurements; in RPA+rSE its class is unchecked against measurements", "RPA+rSE": -1.84, "RPA": -1.73, "r²SCAN+rVV10": -1.91, "rev-vdW-DF2": -1.42, "RPBE-D3": -1.28, "HSE06-D3": -2.13, "ωB97M-V": -2.15}], "agreement": {"margin": 0.05, "all methods": {"on_each_member's_sign": {"agree": 2, "disagree": 0}, "on_each_pair's_order": {"agree": 1, "disagree": 0}}, "RPA against RPA+rSE": {"on_each_member's_sign": {"agree": 2, "disagree": 0}, "on_each_pair's_order": {"agree": 1, "disagree": 0}, "mean_difference": 0.095, "mean_absolute_difference_as_percent_of_the_mean_size": 3.9, "mean_absolute_difference_in_changes_between_members_as_percent_of_their_mean_size": 2.5}, "r²SCAN+rVV10 against RPA+rSE": {"on_each_member's_sign": {"agree": 2, "disagree": 0}, "on_each_pair's_order": {"agree": 1, "disagree": 0}, "mean_difference": -0.16, "mean_absolute_difference_as_percent_of_the_mean_size": 6.6, "mean_absolute_difference_in_changes_between_members_as_percent_of_their_mean_size": 15.3}, "rev-vdW-DF2 against RPA+rSE": {"on_each_member's_sign": {"agree": 2, "disagree": 0}, "on_each_pair's_order": {"agree": 1, "disagree": 0}, "mean_difference": 0.395, "mean_absolute_difference_as_percent_of_the_mean_size": 16.3, "mean_absolute_difference_in_changes_between_members_as_percent_of_their_mean_size": 4.2}, "RPBE-D3 against RPA+rSE": {"on_each_member's_sign": {"agree": 2, "disagree": 0}, "on_each_pair's_order": {"agree": 1, "disagree": 0}, "mean_difference": 0.595, "mean_absolute_difference_as_percent_of_the_mean_size": 24.5, "mean_absolute_difference_in_changes_between_members_as_percent_of_their_mean_size": 5.9}, "HSE06-D3 against RPA+rSE": {"on_each_member's_sign": {"agree": 2, "disagree": 0}, "on_each_pair's_order": {"agree": 1, "disagree": 0}, "mean_difference": -0.365, "mean_absolute_difference_as_percent_of_the_mean_size": 15.0, "mean_absolute_difference_in_changes_between_members_as_percent_of_their_mean_size": 12.7}, "ωB97M-V against RPA+rSE": {"on_each_member's_sign": {"agree": 2, "disagree": 0}, "on_each_pair's_order": {"agree": 1, "disagree": 0}, "mean_difference": -0.415, "mean_absolute_difference_as_percent_of_the_mean_size": 17.1, "mean_absolute_difference_in_changes_between_members_as_percent_of_their_mean_size": 17.8}}}]}